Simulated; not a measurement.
{"formula": "AcGa", "space_group": "Cmcm", "property": "Bader charges", "method": {"name": "r²SCAN, with Bader's analysis of the density", "program": "our DFT code", "known_error": "In our tests on over 100 crystals, our DFT code's and VASP's mean charges of an element differed by 0.01 e in the median, and by about 0.3 e at most, in perchlorates, where our DFT code's match a calculation with all the electrons."}, "notes": ["A Bader charge is not an oxidation state: in a salt it's usually smaller, and in an alloy it also counts how the atoms share the space.", "Our own script averages the atoms' charges, and gives any maximum of the density on a bond between two like atoms of a non-metal or metalloid to those atoms.", "Electrons between the atoms, as in an electride, count as an atom's unless the density has a maximum there.", "The values leave out spin–orbit coupling."], "structure": {"cell": {"a": 4.781, "b": 11.926, "c": 4.352}, "sites": [["Ac", "4c", 0, 0.1394, 0.25], ["Ga", "4c", 0, 0.435, 0.25]], "relaxed_in": "r²SCAN", "starting_structure": "a guess, made by putting other elements into another crystal's structure, and relaxing or resizing it with learned potentials"}, "values": {"mean_charges_e": {"Ac": 1.32, "Ga": -1.32}, "mean_basin_volumes_Å3": {"Ac": 31.6, "Ga": 30.5}}, "ground_state": {"method": "r²SCAN", "program": "our DFT code", "energy_above_hull_meV_per_atom": 0, "magnetic_order": "none"}, "run_times": {"this_property": ["Our DFT code, r²SCAN single point with Bader charges (4 atoms, 1,760 k-points): 56 s on 4 vCPUs (Intel Xeon)."]}}